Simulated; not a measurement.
{"material": "P6₃mc ZnS(10-10) [4H polytype] on Pnma SrV₂O₆(100)", "family": "junctions of semiconductors and insulators", "design": {"substrate": "SrV2O6", "film": "ZnS P6_3mc", "fit": 1}, "method": "One abrupt interface between two stoichiometric slabs in vacuum, at 0 K, with the film strained to the substrate. Indices are on the axes of each space group's standard setting. Each crystal was relaxed beforehand in r²SCAN+rVV10 in VASP. The learned potential PET-MAD ranked its faces and endings, and with D3 chose the arrangement, and but for magnetic metals and some other magnets set the film's thinning and inner displacements and each slab's far face, which DFT holds as they are. r²SCAN+rVV10 in our DFT code (PAW, 480 eV, dipole correction) relaxed up to 6 Å on each side of the interface, and the same atoms of each slab alone, for up to three pairs of endings. The values are those of the pair with the highest work of separation less the cost of its two cuts, which is the potential's less what the bare slabs gain in DFT. Band edges are those of the unstrained bulk crystals in HSE06, plus any spin–orbit shift from r²SCAN in VASP, lined up by the atoms' potentials in each slab's middle, and followed to the interface along any field there.", "check_against_measurements": {"summary": "The valence offsets were compared with published measurements on 103 pairs, whatever face was measured, and the conduction offsets on 40, many of them derived from measured gaps. They were 0.91 and 0.93 eV off (root mean square). Half of the valence offsets were within 0.38 eV, but 19 missed by over 1 eV, and the worst by 3.9 eV. Sorted afterwards, those with a face that is said to be made neutral by a partly filled plane, or with a warning of a field, did no better than predicting no change, and those with a gap of over 6 eV were about 1.2 eV off. The work and the dipole are unchecked. About a fifth of the library was added after this comparison: most of its magnets, ordered alloys and semimetals, every crystal of over 24 atoms, and those with Pr, Nd or a noble gas.", "properties": {"valence offset": {"bar": "missed, with a mean error in a change of 0.92 eV, against a bar of 0.35 and 1.76 for predicting no change", "least_change_taken_as_resolved": "0.95 eV"}, "conduction offset": {"bar": "missed, with a mean error in a change of 0.70 eV, against a bar of 0.35 and 1.42 for predicting no change", "least_change_taken_as_resolved": "0.95 eV"}}}, "warnings": ["Only those faces of SrV₂O₆ that have small cells were tried, so it may have one of lower energy.", "Nothing tests how far the two crystals would react in time, or whether this interface could be grown. Other faces, endings or oxygen contents can give very different values."], "caution": "Some of these results are doubtful; see the notes after them.", "substrate": {"formula": "SrV2O6", "space_group": "Pnma", "lattice_lengths_A": [9.663, 3.646, 12.536], "face": "(100)", "cells_in_the_ending": 1, "outer_planes_before_relaxing": "O, VO at 1.8 Å, O at 2.0 Å, SrO at 2.8 Å (the cut goes through a plane of V₂O₃, and leaves it partly filled, with VO)", "on_the_relaxed_bare_face": "each element's outermost atom lies at a depth of 0.0 Å for O, 1.5 Å for V and 2.9 Å for Sr", "hse06_gap_eV": 4.21, "r2scan_rvv10_gap_without_spin_orbit_coupling_eV": 2.97, "spin_orbit_coupling_included": true, "bare_ionisation_energy_eV": 10.02, "bare_electron_affinity_eV": 5.82}, "film": {"formula": "ZnS", "space_group": "P6_3mc", "lattice_lengths_A": [3.796, 3.796, 12.425], "face": "(10-10)", "cells_in_the_ending": 1, "outer_planes_before_relaxing": "ZnS, Zn₂S₂ at 1.1 Å, ZnS at 2.2 Å", "on_the_relaxed_bare_face": "each element's outermost atom lies at a depth of 0.0 Å for S and 0.8 Å for Zn", "note": "The lattice lengths are the unstrained crystal's, and the bare levels the strained film's.", "hse06_gap_eV": 3.44, "r2scan_rvv10_gap_without_spin_orbit_coupling_eV": 2.73, "spin_orbit_coupling_included": true, "bare_ionisation_energy_eV": 6.85, "bare_electron_affinity_eV": 3.41}, "fit": "1 cell of ZnS(10-10) on 1 of SrV₂O₆(100), with [1-210] along [010], in 45.7 Å² and 120 atoms; the film is strained by +0.9% and −4.0% in the plane and +1.5% along its normal", "values": {"valence_offset_eV": 3.06, "conduction_offset_eV": 2.3, "work_of_separation_J_per_m2": 0.49, "shortest_distance_across_A": 1.98, "interface_dipole_eV": -0.11, "alignment": "staggered (type II), with the lower conduction edge in SrV₂O₆ and the higher valence edge in ZnS"}, "standard_errors": {}, "definitions": {"valence_offset_eV": "The film's valence edge less the substrate's.", "conduction_offset_eV": "The film's conduction edge less the substrate's.", "work_of_separation_J_per_m2": "The energy to part the interface into two relaxed slabs, with the film still strained.", "shortest_distance_across_A": "The shortest distance between an atom of the substrate and one of the film.", "interface_dipole_eV": "How far joining raises the film's levels against the substrate's, from where a common vacuum level puts them."}, "search": ["the learned potential PET-MAD, with D3's dispersion, relaxed 32 placings, and has a work of separation of 0.66 J/m² for this one", "SrV₂O₆ ends, before relaxing and in one cell of its face, in O, VO at 1.8 Å, O at 2.0 Å, SrO at 2.8 Å (the cut goes through a plane of V₂O₃, and leaves it partly filled, with VO)", "ZnS ends, before relaxing and in one cell of its face, in ZnS, Zn₂S₂ at 1.1 Å, ZnS at 2.2 Å", "this ZnS is the 4H polytype, with four planes of anions to a repeat"], "other_endings": [], "bonding": "shortest distance across 1.98 Å (Zn–O, the film's atom first); contacts within 1.17 times their covalent radii and 0.7 Å of both atoms' shortest: Zn–O 2.2 per nm² at 1.98 Å, S–Sr 2.2 per nm² at 3.39 Å", "structure": {"cell_A": [[3.646, 0.0, 0.0], [0.0, 12.536, 0.0], [0.0, 0.0, 56.0]], "symbols": "O V O O O Sr O O V V O O O Sr O O O V V O O O Sr O O O V V O O O Sr O O O V V O O O Sr O O O V V O O O Sr O O O V V O O O Sr O O O V V O O Sr O O O V O Zn S Zn Zn S S Zn S Zn S Zn Zn S S Zn S Zn S Zn Zn S S Zn S Zn S Zn Zn S S Zn S Zn S Zn Zn S S Zn S Zn S Zn Zn S S Zn S", "substrate_atoms": 72, "positions_from_the_learned_potential_A": [[2.73, 7.79, 6.92], [2.73, 8.05, 8.46], [2.73, 9.72, 8.76], [0.91, 7.6, 8.89], [2.73, 0.28, 9.53], [0.91, 11.0, 9.85], [2.73, 7.03, 10.34], [2.74, 2.77, 10.55], [0.91, 7.4, 10.81], [2.73, 1.18, 10.92], [0.92, 8.89, 11.4], [0.91, 0.88, 11.44], [2.73, 11.16, 11.69], [2.73, 4.69, 12.16], [0.91, 6.29, 12.13], [2.73, 1.16, 13.0], [0.91, 3.21, 13.1], [2.73, 10.92, 13.32], [0.91, 1.59, 13.36], [2.74, 9.3, 13.64], [0.91, 11.39, 13.65], [2.73, 5.99, 14.32], [0.91, 7.79, 14.59], [0.91, 1.33, 15.01], [2.73, 11.71, 15.2], [2.73, 3.58, 15.42], [0.91, 11.42, 15.68], [2.73, 5.15, 15.79], [0.91, 9.85, 16.06], [0.91, 5.44, 16.27], [2.73, 7.6, 16.47], [2.73, 1.52, 16.88], [0.91, 12.26, 17.16], [2.73, 5.15, 17.84], [0.91, 3.06, 17.89], [2.73, 7.85, 18.12], [0.91, 4.69, 18.18], [2.73, 9.47, 18.42], [0.91, 7.38, 18.47], [2.73, 0.28, 19.15], [0.91, 11.02, 19.42], [0.91, 4.94, 19.84], [2.73, 7.09, 20.03], [2.73, 2.69, 20.25], [0.91, 7.38, 20.52], [2.73, 1.11, 20.62], [0.91, 8.96, 20.89], [0.91, 0.83, 21.11], [2.73, 11.21, 21.3], [2.73, 4.75, 21.72], [0.91, 6.55, 21.99], [2.73, 1.11, 22.69], [0.91, 3.22, 22.68], [2.74, 11.01, 22.95], [0.91, 1.6, 23.02], [2.74, 9.38, 23.23], [0.91, 11.43, 23.32], [2.74, 6.24, 24.16], [0.91, 7.93, 24.04], [0.91, 1.41, 24.67], [2.74, 11.69, 24.9], [2.74, 3.63, 24.92], [0.91, 11.36, 25.39], [2.73, 5.14, 25.46], [0.92, 9.76, 25.74], [0.91, 5.49, 25.96], [2.74, 1.43, 26.53], [0.91, 12.25, 26.79], [2.74, 5.0, 27.38], [0.92, 2.99, 27.77], [0.91, 4.65, 27.79], [0.91, 5.3, 29.29], [0.94, 7.94, 48.35], [0.94, 5.92, 49.08], [2.77, 5.08, 47.95], [2.76, 11.32, 47.15], [2.77, 2.81, 47.87], [2.76, 9.16, 47.75], [0.94, 2.39, 46.65], [0.94, 12.41, 46.52], [2.77, 8.27, 45.48], [2.76, 6.0, 45.64], [0.94, 5.27, 44.41], [0.94, 11.52, 44.34], [0.94, 2.95, 44.39], [0.94, 9.2, 44.41], [2.77, 2.14, 43.25], [2.77, 12.35, 43.23], [0.94, 8.41, 42.21], [0.94, 6.09, 42.23], [2.77, 5.28, 41.07], [2.77, 11.55, 41.06], [2.77, 2.95, 41.07], [2.77, 9.22, 41.05], [0.94, 2.14, 39.91], [0.94, 12.35, 39.9], [2.77, 8.41, 38.87], [2.76, 6.09, 38.89], [0.94, 5.28, 37.73], [0.94, 11.55, 37.72], [0.94, 2.95, 37.74], [0.94, 9.22, 37.72], [2.77, 2.14, 36.58], [2.77, 12.35, 36.56], [0.94, 8.41, 35.54], [0.94, 6.09, 35.55], [2.76, 5.3, 34.37], [2.76, 11.53, 34.33], [2.76, 2.97, 34.45], [2.77, 9.22, 34.39], [0.94, 2.03, 33.4], [0.94, 12.29, 33.14], [2.76, 8.62, 32.1], [2.76, 6.17, 32.24], [0.94, 5.26, 31.24], [0.93, 11.45, 30.74], [0.94, 2.94, 31.26], [0.94, 9.19, 30.9], [2.76, 1.82, 30.55], [2.75, 12.39, 29.64]], "relaxed_positions_A": [[2.73, 7.79, 6.92], [2.73, 8.05, 8.46], [2.73, 9.72, 8.76], [0.91, 7.6, 8.89], [2.73, 0.28, 9.53], [0.91, 11.0, 9.85], [2.73, 7.03, 10.34], [2.74, 2.77, 10.55], [0.91, 7.4, 10.81], [2.73, 1.18, 10.92], [0.92, 8.89, 11.4], [0.91, 0.88, 11.44], [2.73, 11.16, 11.69], [2.73, 4.69, 12.16], [0.91, 6.29, 12.13], [2.73, 1.16, 13.0], [0.91, 3.21, 13.1], [2.73, 10.92, 13.32], [0.91, 1.59, 13.36], [2.74, 9.3, 13.64], [0.91, 11.39, 13.65], [2.73, 5.99, 14.32], [0.91, 7.79, 14.59], [0.91, 1.33, 15.01], [2.73, 11.71, 15.2], [2.73, 3.58, 15.42], [0.91, 11.42, 15.68], [2.73, 5.15, 15.79], [0.91, 9.85, 16.06], [0.91, 5.44, 16.27], [2.73, 7.6, 16.47], [2.73, 1.52, 16.88], [0.91, 12.26, 17.16], [2.73, 5.15, 17.84], [0.91, 3.06, 17.89], [2.73, 7.85, 18.12], [0.91, 4.69, 18.18], [2.73, 9.47, 18.42], [0.91, 7.38, 18.47], [2.73, 0.28, 19.15], [0.91, 11.02, 19.42], [0.91, 4.94, 19.84], [2.73, 7.09, 20.03], [2.73, 2.69, 20.25], [0.91, 7.38, 20.52], [2.73, 1.11, 20.62], [0.91, 8.96, 20.89], [0.91, 0.83, 21.11], [2.73, 11.21, 21.3], [2.73, 4.75, 21.72], [0.91, 6.55, 21.99], [2.73, 1.12, 22.68], [0.91, 3.22, 22.69], [2.74, 10.98, 22.95], [0.91, 1.61, 23.03], [2.74, 9.35, 23.22], [0.91, 11.42, 23.31], [2.74, 6.22, 24.14], [0.91, 7.9, 24.07], [0.91, 1.4, 24.67], [2.74, 11.68, 24.88], [2.74, 3.61, 24.92], [0.91, 11.35, 25.38], [2.74, 5.13, 25.45], [0.91, 9.76, 25.73], [0.91, 5.5, 25.94], [2.74, 1.43, 26.61], [0.91, 12.25, 26.78], [2.74, 5.03, 27.37], [0.91, 3.01, 27.73], [0.91, 4.67, 27.78], [0.91, 5.28, 29.29], [0.93, 7.94, 48.34], [0.94, 5.92, 49.07], [2.76, 5.08, 47.94], [2.76, 11.32, 47.13], [2.76, 2.81, 47.86], [2.76, 9.16, 47.73], [0.94, 2.39, 46.64], [0.94, 12.4, 46.51], [2.76, 8.27, 45.46], [2.76, 6.0, 45.63], [0.93, 5.27, 44.4], [0.94, 11.52, 44.32], [0.94, 2.95, 44.38], [0.94, 9.2, 44.39], [2.76, 2.14, 43.24], [2.76, 12.35, 43.22], [0.94, 8.41, 42.2], [0.93, 6.08, 42.21], [2.76, 5.28, 41.05], [2.76, 11.55, 41.04], [2.76, 2.95, 41.06], [2.76, 9.22, 41.04], [0.94, 2.14, 39.9], [0.94, 12.35, 39.88], [2.76, 8.41, 38.86], [2.76, 6.08, 38.88], [0.93, 5.28, 37.71], [0.94, 11.55, 37.71], [0.94, 2.95, 37.72], [0.94, 9.22, 37.7], [2.76, 2.14, 36.56], [2.76, 12.35, 36.54], [0.94, 8.41, 35.52], [0.93, 6.08, 35.54], [2.76, 5.31, 34.37], [2.76, 11.52, 34.34], [2.76, 2.97, 34.43], [2.76, 9.21, 34.36], [0.94, 2.02, 33.41], [0.94, 12.29, 33.11], [2.76, 8.63, 32.08], [2.75, 6.18, 32.22], [0.93, 5.25, 31.27], [0.93, 11.46, 30.76], [0.94, 2.93, 31.24], [0.93, 9.19, 30.84], [2.76, 1.81, 30.55], [2.76, 12.38, 29.61]], "largest_force_eV_per_A": 0.021}, "notes_on_the_results": {"warnings": ["SrV₂O₆'s bare levels, and so the dipole, are those of its partly filled plane, and may be far from a real surface's. So may the line-up, where the crystals hardly bond.", "The slab of ZnS carries a field, by which its levels are put 0.21 eV higher at the interface than in its middle. The values are less sure for that."]}, "run_times": ["structure search with the learned potential PET-MAD and D3 (120 atoms): 309 s on 16 vCPUs (AMD EPYC).", "r²SCAN+rVV10 potentials and edges of a bulk crystal in our DFT code, 2 runs (8 to 36 atoms): 7 to 26 s each on 16 vCPUs (AMD EPYC, Intel Xeon).", "HSE06 band edges of a bulk crystal in our DFT code (36 atoms): 17 s on 60 vCPUs (AMD EPYC).", "HSE06 band edges of a bulk crystal in our DFT code (8 atoms): 20 s on 16 vCPUs (Intel Xeon).", "r²SCAN+rVV10 relaxation of a slab in our DFT code, 3 runs (48 to 120 atoms): 56 to 503 s each on 16 vCPUs (AMD EPYC, Intel Xeon).", "r²SCAN+rVV10 single point of a slab in our DFT code, 3 runs (48 to 120 atoms): 33 to 166 s each on 16 vCPUs (AMD EPYC, Intel Xeon)."]}